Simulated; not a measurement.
{"material": "Pm-3m SrMg(111) on Pnma Ca₂GeO₄(010)", "family": "metals on semiconductors and insulators", "design": {"substrate": "Ca2GeO4", "film": "SrMg", "fit": 1}, "method": "One abrupt interface between two stoichiometric slabs in vacuum, at 0 K, with the film strained to the substrate. Indices are on the axes of each space group's standard setting. Each crystal was relaxed beforehand in r²SCAN+rVV10 in VASP. The learned potential PET-MAD ranked its faces and endings, and with D3 chose the arrangement, and but for magnetic metals and some other magnets set the film's thinning and inner displacements and each slab's far face, which DFT holds as they are. r²SCAN+rVV10 in our DFT code (PAW, 480 eV, dipole correction) relaxed up to 6 Å on each side of the interface, and the same atoms of each slab alone, for up to three pairs of endings. The values are those of the pair with the highest work of separation less the cost of its two cuts, which is the potential's less what the bare slabs gain in DFT. Band edges are those of the unstrained bulk crystals in HSE06, plus any spin–orbit shift from r²SCAN in VASP, lined up by the atoms' potentials in each slab's middle, and followed to the interface along any field there.", "check_against_measurements": {"summary": "The barriers were compared with published measurements on 249 pairs, whatever face was measured and with a pair's two barriers related by its measured gap, and were 0.45 eV off for electrons and 0.53 for holes (root mean square), with the largest misses on wide gaps. Their differences between two substrates under one metal beat predicting none, though for electrons only narrowly without the gaps of over 5 eV, but those between two metals on one substrate didn't: they were 0.44 eV off against 0.38, though 70% of those measured at 0.2 eV or more had the right sign. The works were compared with those of 62 pairs, mostly from liquid drops on ceramics or glass and then raised by 28% (the median by which the solid metals' calculated surface energies exceed their liquids' measured surface tensions), and were 0.76 J/m² too high on average, most of all on nitrides, SiC and diamond, and their differences were worse than predicting none (1.04 against 0.54 J/m²). The dipole is unchecked. Where two metals' barriers were calculated to differ by 0.65 eV or more, the measured difference was typically a third of that, so a ranking of metals is the calculation's, and may not hold in real contacts. The 25 electron barriers that were calculated at 0.6 eV or less, with 1.5 eV or more for holes, were 0.5 eV too low on average. About a fifth of the library was added after this comparison: most of its magnets, ordered alloys and semimetals, every crystal of over 24 atoms, and those with Pr, Nd or a noble gas. Eleven electron barriers with those metals, seven of them Cr's, were then 0.77 eV off, or 0.43 without Cr on BN, which was 2.2 eV too low. Three more were stopped unfinished.", "properties": {"electron barrier": {"bar": "missed, with an error in a change of substrate of 0.63 eV, against a bar of 0.40 and 1.31 for predicting no change", "least_change_taken_as_resolved": "0.65 eV"}, "hole barrier": {"bar": "missed, with an error in a change of substrate of 0.80 eV, against a bar of 0.40 and 1.71 for predicting no change", "least_change_taken_as_resolved": "0.8 eV"}}, "failed": {"a barrier's change between two metals on one substrate": "an error of 0.44 eV, against a bar of 0.40 and 0.38 for predicting no change", "work of separation": "an error in a change of 1.04 J/m², against a bar of 0.45 and 0.54 for predicting no change"}}, "known_limit": "Against measurements of liquid metals on crystals with a gap, this method's works of separation did worse than predicting no change. They are those of ideal, clean faces, and can be many times the measured ones, above all on diamond, SiC and nitrides.", "warnings": ["Only those faces of Ca₂GeO₄ that have small cells were tried, so it may have one of lower energy.", "Nothing tests how far the two crystals would react in time, or whether this interface could be grown. Other faces, endings or oxygen contents can give very different values."], "caution": "Some of these results are doubtful; see the notes after them.", "substrate": {"formula": "Ca2GeO4", "space_group": "Pnma", "lattice_lengths_A": [11.354, 6.769, 5.237], "face": "(010)", "cells_in_the_ending": 1, "outer_planes_before_relaxing": "CaO₂, Ca₂Ge₂O₄ at 1.7 Å (the cut goes through a plane of Ca₂O₄, and leaves it partly filled, with CaO₂)", "on_the_relaxed_bare_face": "each element's outermost atom lies at a depth of 0.0 Å for O, 0.0 Å for Ca and 1.4 Å for Ge", "hse06_gap_eV": 5.45, "r2scan_rvv10_gap_without_spin_orbit_coupling_eV": 4.23, "spin_orbit_coupling_included": true, "bare_ionisation_energy_eV": 6.72, "bare_electron_affinity_eV": 1.27}, "film": {"formula": "SrMg", "space_group": "Pm-3m", "lattice_lengths_A": [4.179, 4.179, 4.179], "face": "(111)", "cells_in_the_ending": 1, "outer_planes_before_relaxing": "Mg, Sr at 1.2 Å, Mg at 2.4 Å", "on_the_relaxed_bare_face": "each element's outermost atom lies at a depth of 0.0 Å for Mg and 1.2 Å for Sr", "note": "The lattice lengths are the unstrained crystal's, and the bare levels the strained film's.", "bare_work_function_eV": 3.17}, "fit": "4 cells of SrMg(111) on 2 of Ca₂GeO₄(010), with [1-21] along [001], in 118.9 Å² and 208 atoms; the film is strained by +2.3% and −3.9% in the plane and +0.3% along its normal", "values": {"electron_barrier_eV": 0.3, "hole_barrier_eV": 5.15, "work_of_separation_J_per_m2": 1.19, "shortest_distance_across_A": 2.0, "interface_dipole_eV": 1.6}, "standard_errors": {"electron_barrier_eV": 0.2, "hole_barrier_eV": 0.2, "interface_dipole_eV": 0.2}, "definitions": {"electron_barrier_eV": "The substrate's conduction edge less the Fermi level.", "hole_barrier_eV": "The Fermi level less the substrate's valence edge.", "work_of_separation_J_per_m2": "The energy to part the interface into two relaxed slabs, with the film still strained.", "shortest_distance_across_A": "The shortest distance between an atom of the substrate and one of the film.", "interface_dipole_eV": "How far joining raises the film's levels against the substrate's, from where a common vacuum level puts them.", "standard_errors": "Rough allowances for tied endings, a field in a slab, charge in r²SCAN's bands or a semimetal's gap on the k-mesh. They aren't statistical, and leave out the method's own error."}, "search": ["the learned potential PET-MAD, with D3's dispersion, relaxed 32 placings of 2 pairs of endings, and has a work of separation of 1.26 J/m² for this one", "Ca₂GeO₄ ends, before relaxing and in one cell of its face, in CaO₂, Ca₂Ge₂O₄ at 1.7 Å (the cut goes through a plane of Ca₂O₄, and leaves it partly filled, with CaO₂)", "SrMg ends, before relaxing and in one cell of its face, in Mg, Sr at 1.2 Å, Mg at 2.4 Å"], "other_endings": ["in the same DFT with SrMg ending in Sr, Mg at 1.2 Å, Sr at 2.4 Å, which ranks 0.11 J/m² behind: electron barrier 0.39 eV, hole barrier 5.06 eV, dipole +0.80 eV and work of separation 1.08 J/m², with a bare work function of 2.47 eV for SrMg and Sr–O nearest across (its joined cell's furthest atom, of Ca, moved 1.61 Å; less sure, for a field in a slab, a rearranged joined cell and a slab that may have changed form)"], "bonding": "shortest distance across 2.00 Å (Mg–O, the film's atom first); contacts within 1.17 times their covalent radii and 0.7 Å of both atoms' shortest: Mg–O 4.2 per nm² at 2.00–2.13 Å, Sr–O 3.4 per nm² at 2.51–2.76 Å, Mg–Ca 1.7 per nm² at 3.39–3.46 Å, Sr–Ca 1.7 per nm² at 3.81–3.83 Å", "structure": {"cell_A": [[10.474, 0.0, 0.0], [0.0, 11.354, 0.0], [0.0, 0.0, 44.8]], "symbols": "Ca O O Ca Ca Ge Ge O O O O O O Ca Ca O O Ca Ca Ge Ge O O O O O O Ca Ca O O Ca Ca Ge Ge O O O O O O Ca Ca O O Ca Ca Ge Ge O O O O O O Ca Ca O O Ca Ca Ge Ge O O O O O O Ca Ca O O Ca Ca Ge Ge O O O O O O Ca Ca O O Ca Ca Ge Ge O O O O O O Ca Ca O O Ca Ca Ge Ge O O O O O O Ca Ca O O Ca Ca Ge Ge O O O O O O Ca Ca O O Ca Ca Ge Ge O O O O O O Ca Ca O O Ca Ca Ge Ge O O O O O O Ca Ca O O Ca Ca Ge Ge O O O O O O Ca Sr Mg Sr Mg Sr Mg Sr Mg Sr Mg Sr Mg Sr Mg Sr Mg Sr Mg Sr Mg Sr Mg Sr Mg Sr Mg Sr Mg Sr Mg Sr Mg Sr Mg Sr Mg Sr Mg Sr Mg", "substrate_atoms": 168, "positions_from_the_learned_potential_A": [[10.22, 0.56, 6.6], [4.71, 2.89, 7.02], [3.81, 9.83, 6.56], [2.7, 2.63, 8.37], [10.35, 8.16, 7.98], [5.04, 4.38, 7.98], [2.89, 10.29, 7.97], [3.56, 0.56, 8.24], [4.4, 6.03, 7.76], [1.52, 4.49, 8.14], [1.13, 10.41, 7.86], [3.62, 9.38, 9.31], [4.14, 3.94, 9.49], [2.71, 5.81, 9.46], [10.43, 11.23, 9.76], [1.4, 1.78, 10.02], [1.08, 7.64, 9.93], [2.65, 8.81, 11.4], [5.23, 3.23, 11.37], [0.38, 6.78, 11.33], [2.24, 1.06, 11.39], [1.51, 10.79, 11.4], [1.18, 5.2, 11.3], [3.87, 6.77, 11.34], [3.98, 1.03, 11.37], [1.13, 7.54, 12.76], [1.49, 1.86, 12.76], [0.0, 0.0, 13.05], [2.62, 5.68, 13.05], [4.11, 3.81, 13.34], [3.75, 9.49, 13.34], [2.58, 2.51, 14.74], [0.04, 8.18, 14.74], [4.88, 4.58, 14.74], [2.98, 10.26, 14.74], [3.73, 0.53, 14.74], [4.13, 6.2, 14.74], [1.39, 4.62, 14.74], [1.23, 10.3, 14.74], [3.75, 9.49, 16.14], [4.11, 3.81, 16.14], [2.62, 5.68, 16.44], [0.0, 0.0, 16.44], [1.49, 1.86, 16.73], [1.13, 7.54, 16.73], [2.66, 8.85, 18.13], [5.2, 3.17, 18.13], [0.36, 6.77, 18.13], [2.26, 1.09, 18.13], [1.51, 10.83, 18.13], [1.11, 5.15, 18.13], [3.85, 6.73, 18.13], [4.0, 1.05, 18.13], [1.13, 7.54, 19.53], [1.49, 1.86, 19.53], [0.0, 0.0, 19.82], [2.62, 5.68, 19.82], [4.11, 3.81, 20.11], [3.75, 9.49, 20.11], [2.59, 2.48, 21.45], [0.05, 8.18, 21.43], [4.85, 4.59, 21.5], [3.0, 10.25, 21.52], [3.78, 0.5, 21.6], [4.09, 6.2, 21.53], [1.36, 4.62, 21.55], [1.26, 10.3, 21.55], [3.73, 9.46, 22.94], [4.08, 3.85, 22.93], [2.55, 5.74, 23.18], [0.08, 0.01, 23.26], [1.5, 1.87, 23.46], [1.13, 7.58, 23.44], [2.6, 8.93, 24.86], [5.48, 3.13, 24.53], [0.25, 6.96, 24.85], [2.4, 1.3, 24.89], [1.65, 11.05, 25.11], [0.95, 5.33, 25.0], [3.7, 6.62, 25.06], [4.14, 1.26, 24.94], [0.68, 8.21, 26.04], [1.92, 2.58, 26.05], [2.62, 4.83, 26.43], [4.99, 0.56, 6.6], [9.95, 2.89, 7.02], [9.05, 9.83, 6.56], [7.94, 2.63, 8.37], [5.11, 8.16, 7.98], [10.28, 4.38, 7.98], [8.12, 10.29, 7.97], [8.8, 0.56, 8.24], [9.64, 6.03, 7.76], [6.76, 4.49, 8.14], [6.37, 10.41, 7.86], [8.86, 9.38, 9.31], [9.38, 3.94, 9.49], [7.95, 5.81, 9.46], [5.2, 11.23, 9.76], [6.63, 1.78, 10.02], [6.31, 7.64, 9.93], [7.88, 8.81, 11.4], [10.47, 3.23, 11.37], [5.62, 6.78, 11.33], [7.48, 1.06, 11.39], [6.74, 10.79, 11.4], [6.42, 5.2, 11.3], [9.11, 6.77, 11.34], [9.22, 1.03, 11.37], [6.37, 7.54, 12.76], [6.72, 1.86, 12.76], [5.24, 0.0, 13.05], [7.86, 5.68, 13.05], [9.34, 3.81, 13.34], [8.99, 9.49, 13.34], [7.81, 2.51, 14.74], [5.28, 8.18, 14.74], [10.11, 4.58, 14.74], [8.22, 10.26, 14.74], [8.97, 0.53, 14.74], [9.36, 6.2, 14.74], [6.62, 4.62, 14.74], [6.47, 10.3, 14.74], [8.99, 9.49, 16.14], [9.34, 3.81, 16.14], [7.86, 5.68, 16.44], [5.24, 0.0, 16.44], [6.72, 1.86, 16.73], [6.37, 7.54, 16.73], [7.9, 8.85, 18.13], [10.43, 3.17, 18.13], [5.6, 6.77, 18.13], [7.5, 1.09, 18.13], [6.74, 10.83, 18.13], [6.35, 5.15, 18.13], [9.09, 6.73, 18.13], [9.24, 1.05, 18.13], [6.37, 7.54, 19.53], [6.72, 1.86, 19.53], [5.24, 0.0, 19.82], [7.86, 5.68, 19.82], [9.34, 3.81, 20.11], [8.99, 9.49, 20.11], [7.84, 2.46, 21.44], [5.24, 8.16, 21.41], [10.1, 4.58, 21.5], [8.25, 10.29, 21.49], [9.02, 0.53, 21.54], [9.33, 6.19, 21.57], [6.59, 4.55, 21.6], [6.51, 10.24, 21.65], [9.09, 9.52, 22.87], [9.31, 3.79, 22.9], [7.82, 5.58, 23.24], [5.2, 11.26, 23.35], [6.84, 1.6, 23.5], [6.2, 7.39, 23.42], [7.73, 8.74, 24.35], [10.46, 3.2, 24.77], [5.45, 6.75, 24.9], [7.55, 0.94, 25.0], [6.84, 10.66, 25.17], [6.33, 5.21, 25.09], [8.96, 6.84, 24.83], [9.3, 0.9, 25.06], [6.15, 7.77, 26.21], [6.82, 2.0, 26.23], [7.86, 6.12, 26.72], [1.36, 1.61, 38.24], [3.1, 10.13, 36.79], [10.17, 10.13, 35.79], [1.52, 1.62, 34.66], [3.31, 10.13, 33.3], [10.12, 10.11, 31.33], [1.71, 1.55, 31.16], [2.87, 10.24, 29.08], [10.32, 10.62, 26.83], [1.46, 2.03, 27.95], [1.36, 7.29, 38.24], [3.1, 4.46, 36.79], [10.17, 4.46, 35.79], [1.52, 7.29, 34.66], [3.31, 4.46, 33.3], [10.4, 4.41, 32.44], [1.73, 7.33, 31.15], [3.36, 4.26, 29.75], [10.35, 4.66, 29.18], [1.1, 7.71, 27.94], [6.59, 4.45, 38.24], [8.34, 1.62, 36.79], [4.94, 1.62, 35.79], [6.76, 4.46, 34.66], [8.55, 1.62, 33.3], [5.1, 1.75, 32.05], [6.9, 4.44, 30.72], [8.97, 1.3, 29.79], [5.02, 1.52, 27.85], [8.23, 2.83, 27.42], [6.59, 10.13, 38.24], [8.34, 7.3, 36.79], [4.94, 7.29, 35.79], [6.76, 10.13, 34.66], [8.55, 7.29, 33.3], [5.16, 7.23, 32.19], [6.5, 10.2, 30.74], [8.76, 7.8, 29.6], [4.82, 7.31, 28.53], [6.36, 9.74, 26.97]], "relaxed_positions_A": [[10.22, 0.56, 6.6], [4.71, 2.89, 7.02], [3.81, 9.83, 6.56], [2.7, 2.63, 8.37], [10.35, 8.16, 7.98], [5.04, 4.38, 7.98], [2.89, 10.29, 7.97], [3.56, 0.56, 8.24], [4.4, 6.03, 7.76], [1.52, 4.49, 8.14], [1.13, 10.41, 7.86], [3.62, 9.38, 9.31], [4.14, 3.94, 9.49], [2.71, 5.81, 9.46], [10.43, 11.23, 9.76], [1.4, 1.78, 10.02], [1.08, 7.64, 9.93], [2.65, 8.81, 11.4], [5.23, 3.23, 11.37], [0.38, 6.78, 11.33], [2.24, 1.06, 11.39], [1.51, 10.79, 11.4], [1.18, 5.2, 11.3], [3.87, 6.77, 11.34], [3.98, 1.03, 11.37], [1.13, 7.54, 12.76], [1.49, 1.86, 12.76], [0.0, 0.0, 13.05], [2.62, 5.68, 13.05], [4.11, 3.81, 13.34], [3.75, 9.49, 13.34], [2.58, 2.51, 14.74], [0.04, 8.18, 14.74], [4.88, 4.58, 14.74], [2.98, 10.26, 14.74], [3.73, 0.53, 14.74], [4.13, 6.2, 14.74], [1.39, 4.62, 14.74], [1.23, 10.3, 14.74], [3.75, 9.49, 16.14], [4.11, 3.81, 16.14], [2.62, 5.68, 16.44], [0.0, 0.0, 16.44], [1.49, 1.86, 16.73], [1.13, 7.54, 16.73], [2.66, 8.85, 18.13], [5.2, 3.17, 18.13], [0.36, 6.77, 18.13], [2.26, 1.09, 18.13], [1.51, 10.83, 18.13], [1.11, 5.15, 18.13], [3.85, 6.73, 18.13], [4.0, 1.05, 18.13], [1.13, 7.54, 19.53], [1.49, 1.86, 19.53], [0.0, 0.0, 19.82], [2.62, 5.68, 19.82], [4.11, 3.81, 20.11], [3.75, 9.49, 20.11], [2.58, 2.49, 21.5], [0.04, 8.18, 21.47], [4.86, 4.6, 21.5], [2.99, 10.27, 21.51], [3.77, 0.51, 21.55], [4.1, 6.21, 21.5], [1.37, 4.63, 21.52], [1.24, 10.31, 21.53], [3.73, 9.46, 22.91], [4.1, 3.86, 22.92], [2.57, 5.73, 23.2], [0.04, -0.0, 23.28], [1.43, 1.87, 23.43], [1.14, 7.58, 23.43], [2.61, 8.93, 24.85], [5.43, 3.14, 24.66], [0.28, 6.94, 24.85], [2.34, 1.28, 24.86], [1.6, 11.03, 25.06], [1.0, 5.31, 24.94], [3.72, 6.67, 25.01], [4.07, 1.27, 24.8], [0.73, 8.19, 26.03], [1.84, 2.53, 26.04], [2.56, 4.81, 26.49], [4.99, 0.56, 6.6], [9.95, 2.89, 7.02], [9.05, 9.83, 6.56], [7.94, 2.63, 8.37], [5.11, 8.16, 7.98], [10.28, 4.38, 7.98], [8.12, 10.29, 7.97], [8.8, 0.56, 8.24], [9.64, 6.03, 7.76], [6.76, 4.49, 8.14], [6.37, 10.41, 7.86], [8.86, 9.38, 9.31], [9.38, 3.94, 9.49], [7.95, 5.81, 9.46], [5.2, 11.23, 9.76], [6.63, 1.78, 10.02], [6.31, 7.64, 9.93], [7.88, 8.81, 11.4], [10.47, 3.23, 11.37], [5.62, 6.78, 11.33], [7.48, 1.06, 11.39], [6.74, 10.79, 11.4], [6.42, 5.2, 11.3], [9.11, 6.77, 11.34], [9.22, 1.03, 11.37], [6.37, 7.54, 12.76], [6.72, 1.86, 12.76], [5.24, 0.0, 13.05], [7.86, 5.68, 13.05], [9.34, 3.81, 13.34], [8.99, 9.49, 13.34], [7.81, 2.51, 14.74], [5.28, 8.18, 14.74], [10.11, 4.58, 14.74], [8.22, 10.26, 14.74], [8.97, 0.53, 14.74], [9.36, 6.2, 14.74], [6.62, 4.62, 14.74], [6.47, 10.3, 14.74], [8.99, 9.49, 16.14], [9.34, 3.81, 16.14], [7.86, 5.68, 16.44], [5.24, 0.0, 16.44], [6.72, 1.86, 16.73], [6.37, 7.54, 16.73], [7.9, 8.85, 18.13], [10.43, 3.17, 18.13], [5.6, 6.77, 18.13], [7.5, 1.09, 18.13], [6.74, 10.83, 18.13], [6.35, 5.15, 18.13], [9.09, 6.73, 18.13], [9.24, 1.05, 18.13], [6.37, 7.54, 19.53], [6.72, 1.86, 19.53], [5.24, 0.0, 19.82], [7.86, 5.68, 19.82], [9.34, 3.81, 20.11], [8.99, 9.49, 20.11], [7.82, 2.46, 21.5], [5.25, 8.18, 21.45], [10.1, 4.59, 21.5], [8.23, 10.3, 21.49], [9.01, 0.54, 21.51], [9.33, 6.2, 21.54], [6.61, 4.58, 21.54], [6.49, 10.28, 21.58], [9.05, 9.51, 22.85], [9.32, 3.79, 22.88], [7.83, 5.58, 23.25], [5.2, 11.28, 23.36], [6.82, 1.63, 23.52], [6.24, 7.44, 23.42], [7.78, 8.75, 24.46], [10.41, 3.2, 24.78], [5.46, 6.77, 24.89], [7.51, 0.92, 25.01], [6.76, 10.66, 25.13], [6.34, 5.24, 25.03], [9.0, 6.83, 24.81], [9.26, 0.84, 25.05], [6.19, 7.78, 26.19], [6.8, 1.96, 26.25], [7.86, 6.09, 26.71], [1.39, 1.61, 38.27], [3.14, 10.13, 36.82], [10.2, 10.13, 35.81], [1.55, 1.61, 34.68], [3.35, 10.13, 33.32], [10.09, 10.11, 31.41], [1.7, 1.54, 31.21], [2.91, 10.24, 29.12], [10.34, 10.64, 26.9], [1.62, 1.99, 27.97], [1.39, 7.29, 38.27], [3.14, 4.45, 36.82], [10.2, 4.45, 35.81], [1.55, 7.29, 34.68], [3.35, 4.45, 33.32], [10.4, 4.39, 32.48], [1.74, 7.32, 31.15], [3.41, 4.22, 29.72], [10.34, 4.61, 29.2], [1.1, 7.66, 27.93], [6.63, 4.45, 38.27], [8.37, 1.61, 36.82], [4.97, 1.61, 35.81], [6.79, 4.45, 34.68], [8.58, 1.61, 33.32], [5.09, 1.72, 32.07], [6.91, 4.45, 30.77], [8.98, 1.32, 29.82], [5.15, 1.53, 28.09], [8.18, 2.86, 27.39], [6.63, 10.13, 38.27], [8.37, 7.29, 36.82], [4.97, 7.29, 35.81], [6.79, 10.13, 34.68], [8.58, 7.29, 33.32], [5.17, 7.25, 32.21], [6.52, 10.19, 30.75], [8.78, 7.79, 29.57], [4.83, 7.28, 28.54], [6.36, 9.75, 26.99]], "largest_force_eV_per_A": 0.047}, "notes_on_the_results": {"warnings": ["Ca₂GeO₄'s bare levels, and so the dipole, are those of its partly filled plane, and may be far from a real surface's. So may the line-up, where the crystals hardly bond.", "The Fermi level has reached r²SCAN's own conduction band, whose carriers hold it back, so the barriers are less sure. The edges are read just behind the relaxed atoms.", "The joined cell has rearranged, moving an atom of Mg in SrMg by 2.0 Å, and another search could end elsewhere.", "Alone, the slab of SrMg has rearranged, moving an atom of Mg by 3.8 Å. Its bare levels are that slab's, and the work is measured against it.", "In the joined cell, through much of the slab of SrMg, some distances between neighbours have changed by about 0.4 Å beyond any strain, so it may no longer have the structure that is named."]}, "run_times": ["structure search with the learned potential PET-MAD and D3 (208 atoms): 705 s on 16 vCPUs (AMD EPYC).", "r²SCAN+rVV10 potentials and edges of a bulk crystal in our DFT code (28 atoms): 8 s on 16 vCPUs (AMD EPYC).", "HSE06 band edges of a bulk crystal in our DFT code (28 atoms): 22 s on 60 vCPUs (AMD EPYC).", "r²SCAN+rVV10 relaxation of a slab in our DFT code (208 atoms): 6,316 s on 16 vCPUs (Intel Xeon).", "r²SCAN+rVV10 single point of a slab in our DFT code (208 atoms): 1,584 s on 60 vCPUs (Intel Xeon).", "r²SCAN+rVV10 relaxation of a slab in our DFT code, 3 runs (40 to 208 atoms): 99 to 1,308 s each on 16 vCPUs (Intel Xeon).", "r²SCAN+rVV10 single point of a slab in our DFT code, 2 runs (168 to 208 atoms): 300 to 311 s each on 60 vCPUs (AMD EPYC, Intel Xeon).", "r²SCAN+rVV10 single point of a slab in our DFT code, 2 runs (40 atoms): 68 to 90 s each on 16 vCPUs (Intel Xeon).", "r²SCAN+rVV10 relaxation of a slab in our DFT code (40 atoms): 75 s on 16 vCPUs (Intel Xeon)."]}